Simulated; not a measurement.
{"property": "segregation of a dopant, solute or vacancy to a planar fault", "host": "GaN", "host_structure": "wurtzite", "fault": "I1 stacking fault on (0 0 0 1)", "guest": "interstitial Li, at a charge of +1", "series": ["Interstitials at the I1 stacking fault on (0 0 0 1) in wurtzite GaN"], "definition": "A segregation energy is that of the cell with the guest at a site, less that with it at the reference, 10.1 Å from the fault's middle. A negative one means that the fault binds the guest. The cell has a uniform background of opposite charge, and no free carriers. The record is for this charge alone, which needn't be the stable one. The fault is polar: in r²SCAN an electron's potential energy steps by −0.092 eV across it, as the height rises towards the cation face. So a positive guest lies 0.092 eV higher anywhere above the fault, until free carriers screen the step. Its energies are shifted to count from the crystal on the other side, with the repeated cell's own field taken out. Every method takes r²SCAN's step, so they agree more than they otherwise would.", "method": "r²SCAN, with plane waves and PAW, in a fixed periodic cell of 216 sites, in which the faults lie 23 Å apart and the guest 11.0 Å from its images. The learned potential PET-MAD, which knows no charge, relaxed 30 starts, in the empty spheres and bonds near the fault and far from it. r²SCAN relaxed every atom from 17 starts, among them the potential's lowest forms, shaken and without symmetry. The plane waves faded out smoothly about a cutoff of 510 eV, with Gaussian smearing of 0.01 eV, and energies are taken to zero width. The k-mesh was 2×2×1, shifted off Γ. The DFT code's search for lower electronic states ran on each final structure, and included magnetic ones. HSE06 and PBEsol repeated the main sites as single points on r²SCAN's structures, at 480 and 480 eV. The structures were scaled by 1.000 for PBEsol, which brings the pure host to that functional's own volume. There is no spin–orbit coupling, and no vibration or temperature. Neighbours are listed out to 2.37 Å, or to 1.22 times the nearest one's distance if that is more.", "known_errors": "No segregation energy has been checked against a measurement. Wider or longer cells moved ten guests' energies by 0.003 eV (3%) on average, and at most by 0.019. A search with about three times the starts, and harder shakes, changed one of 32 cases drawn at random by over 0.01 eV: an interstitial H, by 0.08. None of those guests had a lone pair.", "segregation_energy_on_the_lowest_site_found_in_the_fault's_own_layers_eV": {"r2SCAN": -0.264, "HSE06": -0.284, "PBEsol": -0.226}, "agreement": "The methods agree on the sign. They span 0.058, or 22% of their mean size.", "sites": [{"height_ang": 0.32, "segregation_energy_eV": {"r2SCAN": -0.264, "HSE06": -0.284, "PBEsol": -0.226}, "r2SCAN": {"neighbours_ang": "1 N at 1.908, 3 N at 1.913, 6 Ga at 2.360", "bader_charge_e": 0.84, "gap_on_a_mesh_that_misses_the_band_edges_eV": 2.9}}, {"height_ang": -0.33, "segregation_energy_eV": {"r2SCAN": 1.058}, "r2SCAN": {"neighbours_ang": "4 Ga at 2.135, 3 N at 2.198, 3 N at 2.205", "bader_charge_e": 0.85, "gap_on_a_mesh_that_misses_the_band_edges_eV": 2.9}}, {"height_ang": -2.37, "segregation_energy_eV": {"r2SCAN": 0.009}, "r2SCAN": {"neighbours_ang": "3 N at 1.944, 3 Ga at 2.322", "bader_charge_e": 0.85, "gap_on_a_mesh_that_misses_the_band_edges_eV": 2.93}}, {"height_ang": 2.83, "segregation_energy_eV": {"r2SCAN": 0.098}, "r2SCAN": {"neighbours_ang": "3 N at 1.943, 3 Ga at 2.322", "bader_charge_e": 0.85, "gap_on_a_mesh_that_misses_the_band_edges_eV": 2.89}}, {"height_ang": -4.96, "segregation_energy_eV": {"r2SCAN": -0.001}, "r2SCAN": {"neighbours_ang": "3 N at 1.943, 3 Ga at 2.323", "bader_charge_e": 0.85, "gap_on_a_mesh_that_misses_the_band_edges_eV": 2.96}}, {"height_ang": -10.14, "role": "the reference", "stands_at_eV": 0.0, "r2SCAN": {"neighbours_ang": "3 N at 1.943, 3 Ga at 2.322", "bader_charge_e": 0.85, "gap_on_a_mesh_that_misses_the_band_edges_eV": 2.97}}, {"height_ang": 10.6, "segregation_energy_eV": {"r2SCAN": 0.093}, "r2SCAN": {"neighbours_ang": "3 N at 1.943, 3 Ga at 2.322", "bader_charge_e": 0.85, "gap_on_a_mesh_that_misses_the_band_edges_eV": 2.94}}], "clean_fault_r2SCAN": {"energy_mJ_per_m2": 25.0, "expansion_along_the_normal_ang": 0.005, "volume_for_each_site_ang3": 11.38}, "perfect_crystal_r2SCAN": {"space_group": "P6_3mc (186)", "unstrained_cell_to_which_the_indices_refer": {"a_ang": 3.184, "b_ang": 3.184, "c_ang": 5.184, "alpha": 90.0, "beta": 90.0, "gamma": 120.0}, "bulk_modulus_at_fixed_shape_and_sites_GPa": 197, "unstrained_gap_eV": 2.37}, "structures_r2SCAN": {"about": "The atoms are those nearest the guest, in Å from it, with z along the fault's normal.", "cell_ang": [[9.551, -5.514, 0.0], [0.0, 11.029, 0.0], [-1.592, 0.919, 23.334]], "at_a_height_of_0.32_ang": ["Li 0.000 0.000 0.000", "N 0.000 0.000 -1.908", "N 1.562 0.902 0.640", "N -1.562 0.902 0.640", "N 0.000 -1.803 0.640", "Ga 1.667 -0.963 1.362", "Ga -1.667 -0.963 1.362", "Ga 0.000 1.925 1.362", "Ga 1.664 0.961 -1.372", "Ga 0.000 -1.922 -1.372", "Ga -1.664 0.961 -1.372"], "at_the_reference": ["Li 0.000 0.000 0.000", "N 0.000 1.804 0.723", "N -1.562 -0.902 0.723", "N 1.562 -0.902 0.723", "Ga 0.000 1.933 -1.286", "Ga 1.674 -0.967 -1.286", "Ga -1.675 -0.967 -1.286", "Ga 1.658 0.957 1.443", "Ga 0.000 -1.915 1.443", "Ga -1.658 0.957 1.443", "N -1.578 0.911 -1.836", "N 1.578 0.911 -1.836", "N 0.000 -1.822 -1.836"]}, "run_times": ["r²SCAN relaxation of the perfect crystal, in the DFT code (4 atoms): 12 s on 8 vCPUs (AMD EPYC).", "r²SCAN relaxation of a fault, with single points of it and of the perfect crystal, in the DFT code, 2 runs (18 to 38 atoms): 34 to 127 s each on 16 vCPUs (AMD EPYC).", "a search of a guest's sites and forms on the learned potential PET-MAD (216 atoms): 243 s on 16 vCPUs (AMD EPYC).", "r²SCAN runs of the wide cell without a guest, in the DFT code, 2 runs (216 atoms): 59 to 105 s each on 16 vCPUs (AMD EPYC, Intel Xeon).", "r²SCAN relaxation and single point of a guest at one site, in the DFT code, 17 runs (217 atoms): 296 to 1,092 s each on 16 vCPUs (AMD EPYC, Intel Xeon).", "HSE06 single points on r²SCAN's structures, in the DFT code (217 atoms): 937 s on 32 vCPUs (Intel Xeon).", "PBEsol search for the perfect crystal's volume, in the DFT code (4 atoms): 4 s on 8 vCPUs (AMD EPYC).", "PBEsol single points on r²SCAN's structures, in the DFT code, 2 runs (217 atoms): 154 to 172 s each on 16 vCPUs (AMD EPYC, Intel Xeon)."]}